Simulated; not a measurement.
{"capacitor": "A film of polar (Pca2₁) Hf₀.₅Zr₀.₅O₂ (001), 8 cation planes thick, at the polar bulk's lattice, between Mo(110) electrodes, polarised upwards, with one added H atom between cation planes 1 and 2", "model": "It's a periodic stack at 0 K, which starts as one domain with abrupt, coherent interfaces, though the search may move their outermost anions. One slab of the electrode joins the film's top to the next image's bottom, which shorts the capacitor. The cell's area is 79.2 Å², each plane has 6 of the film's cations, and the electrodes are strained onto it. The alloy is one ordered arrangement, with the same composition in every layer, so its gap can differ from a random alloy's. Unless a change is named, the film starts stoichiometric, with each face ending in half of a plane of O, one for each outermost cation. Polarisation is counted from the cubic fluorite's, with every O kept between its two planes of cations.", "method": "Plane-wave PAW DFT in VASP 6.6.1 at 520 eV, with 2 irreducible k-points, Gaussian smearing of 0.15 eV and no spin. For each face the learned potential PET-MAD proposed structures, from a basin-hopping search of the registry and the outermost atoms' places, at one orientation of the electrode. Where it found several low ones, they were ranked by three DFT steps each, in a film of 6 cation planes whose middle was held as in the bulk. The whole stack's atoms and its third cell vector were then relaxed in r²SCAN+rVV10, with PET-MAD proposing the steps. Every other method is a single point on that structure. In that relaxed stack PET-MAD tried 24 places for the atom. PET-MAD can miss a charged form or a better site, so a last start was copied from the ion that DFT found in another of our calculations. After three DFT steps the potential's best starts, and then that one, had 0.15 eV, 0.33 eV and 0.00 eV over the one that was relaxed in r²SCAN+rVV10, as a neutral cell. The defect repeats every 79 Å² (1.3×10¹⁴ cm⁻²), with its nearest image 5.2 Å away. A defect can trade electrons with the electrodes, and a charged one is then a sheet of charge, which can cost more than a dilute one would. The H comes from H₂ at 0 K, with no zero-point energy or correction of the molecule's binding. Where atoms took each other's sites, the defect is given where it ended. The bands' shifts are those of the electrostatic potential at the cations. A barrier is the distance from the Fermi level to the film's band edge, extrapolated to its outermost cations along the straight line of the electrostatic potential at its middle's atoms, whose slope is the field. In a polar (001) fluorite that line is fitted with a tail from each face, which falls to 31% a plane, so its field is the one that the middle would have without the faces' distortions. r²SCAN+rVV10's edges are those of a crystal that repeats the film's middle, on a Γ-centred mesh and without spin–orbit coupling. A layer's offset is null where it lacks a fifth or more of the bulk's anions.", "known_errors": "These energies have no measured values to be checked against. Faces of nearly the same energy can have very different barriers, and the search can miss a lower one. Between HfO₂, Hf₀.₅Zr₀.₅O₂ and ZrO₂ on one electrode, beyond the usual shift between those films, 30% of the barriers differed by over 0.25 eV (14% of their mean), and the worst by 2.5 eV, which can reverse the change on switching. So such a difference may come from the face that was found, and not from the film or electrode.", "numerical_checks": "The relaxation took 3 DFT points, and left a largest force of 0.017 eV/Å. A single point with spin ended with no moment over 0.05 µB.", "doubts": ["Some of these results are doubtful; see the notes after them."], "the_film's_bulk": {"lattice": "stress-free", "atoms_in_its_cell": 12, "that_cell's_r²SCAN+rVV10_edges_A": [5.245, 5.035, 5.057], "angles_deg": [90.0, 90.0, 90.0], "gaps_eV": {"r²SCAN+rVV10": 4.59, "PBEsol": 4.03, "LDA": 3.97, "RPBE": 4.14, "TASK": 5.33, "HSE06": 5.75}, "the_polar_phase's_r²SCAN+rVV10_polarisation_across_the_film_uC_per_cm2": 54.7, "its_PBEsol_optical_permittivity": 5.22}, "the_electrodes": {"crystal": "bcc Mo", "face": "Mo(110)", "r²SCAN+rVV10_bulk_a_b_c_A": [3.14, 3.14, 3.14], "principal_strains_to_fit_the_film_percent": [2.6, 0.7], "atomic_planes": 5, "atoms_in_its_first_plane": {"Mo": 11}}, "energy_to_make_it_eV": {"r²SCAN+rVV10": 0.74, "PBEsol": 0.69, "LDA": 0.6, "RPBE": 0.76, "the_methods_agree_in_sign": "yes", "PBEsol_on_a_finer_k-mesh": 0.71}, "without_the_defect": {"outcome": "It stays polar, with 98% of the bulk's polarisation across its middle.", "r²SCAN+rVV10_barriers_at_the_bottom_and_top_eV": {"for_electrons": [1.57, 1.49], "for_holes": [3.03, 3.11]}, "r²SCAN+rVV10_upward_field_MV_per_cm": -0.4}, "r²SCAN+rVV10_surroundings": {"the_moved_or_added_atom": {"height_above_the_bottom_cation_plane_A": 1.44, "its_nearest_atoms_A": "Hf 1.94; Hf 2.04; O 2.19; O 2.36; O 2.38; O 2.39; O 2.47; Zr 2.76", "Bader_charge_e": -0.55}, "electrons_that_the_electrode's_own_atoms_gain_at_the_bottom_and_top_by_Bader": [-0.36, -0.03], "cation_planes_from_the_bottom": {"height_A": [0.0, 2.55, 5.09, 7.62, 10.15, 12.68, 15.2, 17.68], "cations'_offset_above_their_layer's_anions_A": [null, 0.33, 0.27, 0.28, 0.28, 0.28, 0.28, null], "that_offset_in_the_bulk_A": [0.29, 0.29, 0.29, 0.29, 0.29, 0.29, 0.29, 0.29], "states_at_the_Fermi_level_per_eV_and_cation": [0.087, 0.0054, 0.00027, 2.4e-05, 5.3e-05, 0.0007, 0.0086, 0.17], "cations'_mean_Bader_charge_e": [2.47, 2.66, 2.67, 2.67, 2.67, 2.67, 2.66, 2.27], "that_offset_without_the_defect_A": [null, 0.27, 0.28, 0.28, 0.29, 0.29, 0.28, null], "the_defect's_shift_of_the_bands_against_the_Fermi_level_eV": [0.02, 0.06, 0.08, 0.08, 0.06, 0.04, 0.02, 0.0]}}, "r²SCAN+rVV10_structure": {"formula": "O96Hf24Zr24Mo55H1", "cell_A": [[5.245, 0.0, 0.0], [0.005, 15.105, 0.0], [1.304, 2.787, 31.721]], "only_these_atoms_are_printed": "those within 4.5 Å of the defect", "atoms_x_y_z_A": "Mo 0.26 1.90 -2.64; O 4.01 3.80 -1.26; O 3.36 14.31 -1.20; O 0.74 13.48 -1.20; O 0.77 1.75 -0.65; Zr 2.58 2.67 -0.10; Hf 5.04 15.09 -0.06; Zr 2.42 12.76 0.00; Hf 5.12 4.96 0.14; O 3.34 1.05 0.75; O 1.37 3.81 1.20; O 1.36 14.13 1.20; O 3.99 13.71 1.25; O 4.05 3.62 1.33; H 0.46 1.19 1.44; Hf 0.12 12.75 2.50; Zr 2.70 0.01 2.54; Hf 0.07 2.65 2.67; O 1.84 1.69 3.32; O 4.38 1.05 3.43; O 1.12 14.13 3.78; O 1.13 4.08 3.79; O 3.78 13.75 3.80; O 3.75 3.71 3.83; Hf 5.00 15.08 5.10; Zr 2.41 2.66 5.11; O 0.62 1.68 5.81"}, "notes_on_the_results": {"doubts": ["Atoms near the defect ended up to 1.3 Å from their sites, so the energy includes their moving, and it may be spread over several sites."]}, "run_times": ["r²SCAN+rVV10 relaxation of the film's bulk crystal in VASP (12 atoms): 974 s on 32 vCPUs (AMD EPYC).", "r²SCAN+rVV10, PBEsol, LDA, RPBE, TASK band edges of the film's bulk crystal in VASP (12 atoms): 110 s on 32 vCPUs (AMD EPYC).", "HSE06 band edges of the film's bulk crystal in VASP (12 atoms): 2,856 s on 32 vCPUs (AMD EPYC).", "r²SCAN+rVV10 Berry phases and PBEsol optical permittivity of the film's bulk crystal in VASP (12 atoms): 1,084 s on 32 vCPUs (AMD EPYC).", "r²SCAN+rVV10 relaxation of an electrode's bulk crystal in VASP (2 atoms): 164 s on 16 vCPUs (AMD EPYC).", "r²SCAN+rVV10 relaxation and single points of a molecule in VASP (2 atoms): 117 s on 16 vCPUs (AMD EPYC).", "search for an interface's structure with the learned potential PET-MAD, 2 runs (127 atoms): 973 to 1,125 s each on 32 vCPUs (AMD EPYC).", "first relaxation of a capacitor with the learned potential PET-MAD, 8 runs (163 to 199 atoms): 22 to 30 s each on 8 vCPUs (AMD EPYC).", "r²SCAN+rVV10 relaxation of a capacitor in VASP, with steps from PET-MAD, 11 runs (163 to 200 atoms): 1,521 to 5,478 s each on 32 vCPUs (AMD EPYC, Intel Xeon).", "search for a defect's site with the learned potential PET-MAD (199 atoms): 171 s on 32 vCPUs (AMD EPYC).", "r²SCAN+rVV10 single point of a capacitor in VASP, with Bader charges by critic2, 2 runs (199 to 200 atoms): 1,365 to 2,092 s each on 32 vCPUs (Intel Xeon).", "PBEsol, LDA, RPBE single points of a capacitor in VASP, 2 runs (199 to 200 atoms): 2,089 to 2,320 s each on 32 vCPUs (AMD EPYC).", "PBEsol single point of a capacitor in VASP, 2 runs (199 to 200 atoms): 1,155 to 1,332 s each on 32 vCPUs (AMD EPYC, Intel Xeon).", "r²SCAN+rVV10 single point of a capacitor with spin in VASP, 2 runs (199 to 200 atoms): 4,545 to 5,360 s each on 32 vCPUs (AMD EPYC).", "TASK single point of a capacitor in VASP (199 atoms): 3,344 s on 32 vCPUs (AMD EPYC).", "r²SCAN+rVV10 band edges and Berry phase of a crystal that repeats the film's middle in VASP (12 atoms): 83 s on 32 vCPUs (AMD EPYC)."]}